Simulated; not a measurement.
{"material": "P-3m1 Li₂CeN₂(0001) on R-3 CrGeTe₃(0001)", "family": "junctions of semiconductors and insulators", "design": {"substrate": "CrGeTe3", "film": "Li2CeN2", "fit": 1}, "method": "One abrupt interface between two stoichiometric slabs in vacuum, at 0 K, with the film strained to the substrate. Indices are on the axes of each space group's standard setting. Each crystal was relaxed beforehand in r²SCAN+rVV10 in VASP. The learned potential PET-MAD ranked its faces and endings, and with D3 chose the arrangement, and but for magnetic metals and some other magnets set the film's thinning and inner displacements and each slab's far face, which DFT holds as they are. r²SCAN+rVV10 in our DFT code (PAW, 480 eV, dipole correction) relaxed up to 6 Å on each side of the interface, and the same atoms of each slab alone, for up to three pairs of endings. The values are those of the pair with the highest work of separation less the cost of its two cuts, which is the potential's less what the bare slabs gain in DFT. Band edges are those of the unstrained bulk crystals in HSE06, plus any spin–orbit shift, lined up by the atoms' potentials in each slab's middle, and followed to the interface along any field there. The spin–orbit shifts of CrGeTe₃ are HSE06's own, on that build. They're how far the whole zone's edges move, against the mean potential, when the coupling is turned on. The spin–orbit shifts of Li₂CeN₂ are from r²SCAN in VASP.", "check_against_measurements": {"summary": "The valence offsets were compared with published measurements on 103 pairs, whatever face was measured, and the conduction offsets on 40, many of them derived from measured gaps. They were 0.91 and 0.93 eV off (root mean square). Half of the valence offsets were within 0.38 eV, but 19 missed by over 1 eV, and the worst by 3.9 eV. Sorted afterwards, those with a face that is said to be made neutral by a partly filled plane, or with a warning of a field, did no better than predicting no change, and those with a gap of over 6 eV were about 1.2 eV off. The work and the dipole are unchecked. About a fifth of the library was added after this comparison: most of its magnets, ordered alloys and semimetals, every crystal of over 24 atoms, and those with Pr, Nd or a noble gas.", "properties": {"valence offset": {"bar": "missed, with a mean error in a change of 0.92 eV, against a bar of 0.35 and 1.76 for predicting no change", "least_change_taken_as_resolved": "0.95 eV"}, "conduction offset": {"bar": "missed, with a mean error in a change of 0.70 eV, against a bar of 0.35 and 1.42 for predicting no change", "least_change_taken_as_resolved": "0.95 eV"}}}, "known_limit": "Our DFT code often warns that a k-mesh, which is shifted off Γ, lacks the crystal's symmetry. For 107 bulk crystals with that warning, the HSE06 gaps were within 0.1 eV of VASP's. Its effect on the slabs is untested.", "warnings": ["HSE06 can miss a magnet's gap by over 1 eV. It makes those of iron(III)'s and chromium(III)'s oxides too wide, and those of manganese(II)'s compounds too narrow.", "Nothing tests how far the two crystals would react in time, or whether this interface could be grown. Other faces, endings or oxygen contents can give very different values."], "caution": "Some of these results are doubtful; see the notes after them.", "substrate": {"formula": "CrGeTe3", "space_group": "R-3", "lattice_lengths_A": [6.875, 6.875, 20.793], "face": "(0001)", "cells_in_the_ending": 1, "outer_planes_before_relaxing": "Te₃, Ge at 0.5 Å, Cr₂ at 1.7 Å, Ge at 2.9 Å", "on_the_relaxed_bare_face": "each element's outermost atom lies at a depth of 0.0 Å for Te, 0.5 Å for Ge and 1.7 Å for Cr", "hse06_gap_eV": 0.55, "r2scan_rvv10_gap_without_spin_orbit_coupling_eV": 0.65, "spin_orbit_coupling_included": true, "bare_ionisation_energy_eV": 5.11, "bare_electron_affinity_eV": 4.56}, "film": {"formula": "Li2CeN2", "space_group": "P-3m1", "lattice_lengths_A": [3.569, 3.569, 5.428], "face": "(0001)", "cells_in_the_ending": 1, "outer_planes_before_relaxing": "Li, N at 0.9 Å, Ce at 2.1 Å", "on_the_relaxed_bare_face": "each element's outermost atom lies at a depth of 0.0 Å for Li, 0.9 Å for N and 2.2 Å for Ce", "note": "The lattice lengths are the unstrained crystal's, and the bare levels the strained film's.", "hse06_gap_eV": 2.66, "r2scan_rvv10_gap_without_spin_orbit_coupling_eV": 1.44, "spin_orbit_coupling_included": true, "bare_ionisation_energy_eV": 3.03, "bare_electron_affinity_eV": 0.36}, "fit": "4 cells of Li₂CeN₂(0001) on 1 of CrGeTe₃(0001), with [2-1-10] along [2-1-10], in 40.9 Å² and 140 atoms; the film is strained by −3.7% and −3.7% in the plane and +2.4% along its normal", "values": {"valence_offset_eV": -0.16, "conduction_offset_eV": 1.95, "work_of_separation_J_per_m2": 0.49, "shortest_distance_across_A": 2.81, "interface_dipole_eV": -2.25, "alignment": "straddling (type I), with the lower conduction edge in CrGeTe₃ and the higher valence edge in CrGeTe₃"}, "standard_errors": {"valence_offset_eV": 0.2, "conduction_offset_eV": 0.2, "interface_dipole_eV": 0.2}, "definitions": {"valence_offset_eV": "The film's valence edge less the substrate's.", "conduction_offset_eV": "The film's conduction edge less the substrate's.", "work_of_separation_J_per_m2": "The energy to part the interface into two relaxed slabs, with the film still strained.", "shortest_distance_across_A": "The shortest distance between an atom of the substrate and one of the film.", "interface_dipole_eV": "How far joining raises the film's levels against the substrate's, from where a common vacuum level puts them.", "standard_errors": "Rough allowances for tied endings, a field in a slab, charge in r²SCAN's bands or a semimetal's gap on the k-mesh. They aren't statistical, and leave out the method's own error."}, "search": ["the learned potential PET-MAD, with D3's dispersion, relaxed 32 placings, and has a work of separation of 0.92 J/m² for this one", "CrGeTe₃ ends, before relaxing and in one cell of its face, in Te₃, Ge at 0.5 Å, Cr₂ at 1.7 Å, Ge at 2.9 Å", "Li₂CeN₂ ends, before relaxing and in one cell of its face, in Li, N at 0.9 Å, Ce at 2.1 Å", "the potential has no spin, and was given Al in place of Cr", "in the search, magnetic CrGeTe₃ kept its bulk's structure throughout"], "other_endings": [], "bonding": "shortest distance across 2.81 Å (Li–Te, the film's atom first); contacts within 1.17 times their covalent radii and 0.7 Å of both atoms' shortest: Li–Te 7.3 per nm² at 2.81–3.08 Å", "magnetism": ["bulk CrGeTe₃ is ferromagnetic, with 3.3 µB on Cr and 3.0 µB for each formula unit, which came lowest from 8 collinear starts in VASP's r²SCAN before it was relaxed, though another nearly ties with it; longer and non-collinear orders weren't tried, and the real crystal's may differ", "in our DFT code's spheres, which differ from VASP's, its magnetic atoms nearest the interface have 3.2 µB on Cr, against 3.2 µB on Cr at the bare face; inside the slab they have 3.2 µB on Cr", "CrGeTe₃'s spin–orbit shifts are for one arbitrary direction of its spins", "with spins started as in the bulk, the joined cell has 24.0 µB, and its parts 24.0"], "moments_of_the_structures_atoms_bohr_magnetons": [-0.09, -0.09, -0.09, 0.03, 3.2, 3.19, 0.03, -0.09, -0.09, -0.09, -0.09, -0.09, -0.09, 0.03, 3.2, 3.2, 0.03, -0.09, -0.09, -0.09, -0.09, -0.09, -0.09, 0.03, 3.21, 3.2, 0.03, -0.09, -0.09, -0.09, -0.09, -0.1, -0.1, 0.02, 3.21, 3.21, 0.02, -0.08, -0.08, -0.08, -0.0, 0.0, -0.0, 0.0, -0.0, -0.0, 0.0, -0.0, 0.0, -0.0, -0.0, -0.0, -0.0, -0.0, -0.0, -0.0, -0.0, -0.0, -0.0, -0.0, -0.0, -0.0, -0.0, -0.01, 0.0, -0.0, 0.0, -0.0, 0.0, -0.0, -0.0, 0.0, -0.0, 0.0, -0.0, -0.0, -0.0, -0.0, -0.0, -0.0, -0.0, -0.0, -0.0, -0.0, -0.0, -0.0, -0.01, -0.0, -0.02, -0.0, -0.0, 0.0, -0.0, 0.0, -0.0, -0.0, 0.0, -0.0, 0.0, -0.0, -0.0, -0.0, -0.0, -0.0, 0.0, -0.0, -0.0, -0.0, -0.0, -0.0, -0.0, -0.0, -0.0, -0.03, -0.0, -0.0, 0.0, -0.0, 0.0, -0.0, -0.0, 0.0, 0.0, 0.0, -0.0, -0.0, -0.0, -0.0, -0.0, 0.0, -0.0, -0.0, -0.0, -0.0, -0.0, -0.0, -0.0, -0.0, -0.02, 0.0], "structure": {"cell_A": [[6.875, 0.0, 0.0], [3.438, 5.954, 0.0], [0.0, 0.0, 67.2]], "symbols": "Te Te Te Ge Cr Cr Ge Te Te Te Te Te Te Ge Cr Cr Ge Te Te Te Te Te Te Ge Cr Cr Ge Te Te Te Te Te Te Ge Cr Cr Ge Te Te Te Li N Ce N Li Li N Ce N Li Li N Ce N Li Li N Ce N Li Li N Ce N Li Li N Ce N Li Li N Ce N Li Li N Ce N Li Li N Ce N Li Li N Ce N Li Li N Ce N Li Li N Ce N Li Li N Ce N Li Li N Ce N Li Li N Ce N Li Li N Ce N Li Li N Ce N Li Li N Ce N Li Li N Ce N Li Li N Ce N Li", "substrate_atoms": 40, "positions_from_the_learned_potential_A": [[2.15, 0.2, 6.92], [5.62, 1.76, 6.92], [2.54, 3.99, 6.92], [6.88, 3.97, 7.46], [3.44, 1.98, 8.63], [6.88, 0.0, 8.67], [6.88, 3.97, 9.84], [1.29, 1.78, 10.38], [4.69, 0.22, 10.38], [4.34, 3.95, 10.38], [9.03, 4.17, 13.85], [5.62, 5.73, 13.85], [5.97, 2.0, 13.85], [3.44, 1.98, 14.39], [3.44, 5.95, 15.56], [6.88, 3.97, 15.6], [3.44, 1.98, 16.77], [8.16, 5.75, 17.31], [4.69, 4.19, 17.31], [7.78, 1.96, 17.31], [5.59, 2.19, 20.78], [2.19, 3.75, 20.78], [2.54, 0.02, 20.78], [3.44, 5.95, 21.32], [6.88, 3.97, 22.49], [3.44, 1.98, 22.53], [3.44, 5.95, 23.7], [4.72, 3.77, 24.24], [8.13, 2.21, 24.24], [7.78, 5.93, 24.24], [2.15, 0.2, 27.72], [5.62, 1.76, 27.72], [2.54, 3.99, 27.72], [6.88, 3.97, 28.25], [3.44, 1.98, 29.42], [6.88, 0.0, 29.46], [6.88, 3.97, 30.63], [1.29, 1.78, 31.17], [4.69, 0.22, 31.17], [4.34, 3.95, 31.17], [6.81, 0.47, 60.28], [5.09, 5.43, 59.4], [3.37, 4.43, 58.1], [6.81, 0.47, 56.81], [5.09, 5.43, 55.91], [6.8, 0.47, 54.8], [5.09, 5.43, 53.9], [3.37, 4.44, 52.61], [6.8, 0.47, 51.31], [5.09, 5.43, 50.42], [6.8, 0.47, 49.24], [5.09, 5.43, 48.34], [3.37, 4.44, 47.05], [6.8, 0.47, 45.76], [5.09, 5.43, 44.86], [6.8, 0.47, 43.68], [5.09, 5.43, 42.79], [3.37, 4.44, 41.49], [6.8, 0.47, 40.2], [5.09, 5.43, 39.3], [6.81, 0.46, 38.17], [5.09, 5.42, 37.3], [3.37, 4.43, 35.99], [6.81, 0.46, 34.78], [5.06, 5.44, 33.7], [3.37, 0.47, 60.28], [8.53, 5.43, 59.4], [6.81, 4.43, 58.1], [3.37, 0.47, 56.81], [8.52, 5.43, 55.91], [3.37, 0.47, 54.8], [8.52, 5.43, 53.9], [6.8, 4.44, 52.61], [3.37, 0.47, 51.31], [8.52, 5.43, 50.42], [3.37, 0.47, 49.24], [8.52, 5.43, 48.34], [6.8, 4.44, 47.05], [3.37, 0.47, 45.76], [8.52, 5.43, 44.86], [3.37, 0.47, 43.68], [8.52, 5.43, 42.79], [6.8, 4.44, 41.49], [3.37, 0.47, 40.2], [8.52, 5.43, 39.3], [3.37, 0.46, 38.17], [8.52, 5.42, 37.3], [6.8, 4.43, 35.99], [3.36, 0.46, 34.78], [8.54, 5.43, 33.77], [5.09, 3.44, 60.28], [6.81, 2.45, 59.4], [5.09, 1.46, 58.1], [5.09, 3.45, 56.81], [6.81, 2.45, 55.91], [5.09, 3.44, 54.8], [6.8, 2.45, 53.9], [5.09, 1.46, 52.61], [5.09, 3.44, 51.31], [6.8, 2.45, 50.42], [5.09, 3.44, 49.24], [6.8, 2.45, 48.34], [5.09, 1.46, 47.05], [5.09, 3.44, 45.76], [6.8, 2.45, 44.86], [5.09, 3.44, 43.68], [6.8, 2.45, 42.79], [5.09, 1.46, 41.49], [5.09, 3.44, 40.2], [6.8, 2.45, 39.3], [5.09, 3.44, 38.18], [6.81, 2.44, 37.3], [5.09, 1.46, 36.0], [5.1, 3.43, 34.79], [6.83, 2.42, 33.73], [8.53, 3.44, 60.28], [3.37, 2.45, 59.4], [1.65, 1.46, 58.1], [8.53, 3.45, 56.81], [3.37, 2.45, 55.91], [8.52, 3.44, 54.8], [3.37, 2.45, 53.9], [1.65, 1.46, 52.61], [8.52, 3.44, 51.31], [3.37, 2.45, 50.42], [8.52, 3.44, 49.24], [3.37, 2.45, 48.34], [1.65, 1.46, 47.05], [8.52, 3.44, 45.76], [3.37, 2.45, 44.86], [8.52, 3.44, 43.68], [3.37, 2.45, 42.79], [1.65, 1.46, 41.49], [8.52, 3.44, 40.2], [3.37, 2.45, 39.3], [8.52, 3.44, 38.17], [3.37, 2.45, 37.3], [1.65, 1.46, 35.99], [8.53, 3.44, 34.77], [3.38, 2.46, 33.68]], "relaxed_positions_A": [[2.15, 0.2, 6.92], [5.62, 1.76, 6.92], [2.54, 3.99, 6.92], [6.88, 3.97, 7.46], [3.44, 1.98, 8.63], [6.88, 0.0, 8.67], [6.88, 3.97, 9.84], [1.29, 1.78, 10.38], [4.69, 0.22, 10.38], [4.34, 3.95, 10.38], [9.03, 4.17, 13.85], [5.62, 5.73, 13.85], [5.97, 2.0, 13.85], [3.44, 1.98, 14.39], [3.44, 5.95, 15.56], [6.88, 3.97, 15.6], [3.44, 1.98, 16.77], [8.16, 5.75, 17.31], [4.69, 4.19, 17.31], [7.78, 1.96, 17.31], [5.59, 2.19, 20.78], [2.19, 3.75, 20.78], [2.54, 0.02, 20.78], [3.44, 5.95, 21.32], [6.88, 3.97, 22.49], [3.44, 1.98, 22.53], [3.44, 5.95, 23.7], [4.72, 3.77, 24.24], [8.13, 2.21, 24.24], [7.78, 5.93, 24.24], [2.16, 0.21, 27.69], [5.6, 1.77, 27.69], [2.54, 3.98, 27.69], [6.87, 3.97, 28.21], [3.43, 1.99, 29.4], [6.88, 0.0, 29.4], [6.87, 3.97, 30.6], [1.27, 1.77, 31.14], [4.71, 0.22, 31.11], [4.33, 3.98, 31.14], [6.81, 0.46, 60.35], [5.09, 5.43, 59.48], [3.37, 4.43, 58.18], [6.81, 0.46, 56.89], [5.09, 5.43, 55.99], [6.81, 0.46, 54.87], [5.09, 5.42, 53.98], [3.37, 4.43, 52.68], [6.81, 0.46, 51.39], [5.09, 5.42, 50.49], [6.81, 0.46, 49.32], [5.09, 5.42, 48.42], [3.37, 4.43, 47.13], [6.81, 0.46, 45.83], [5.09, 5.42, 44.94], [6.81, 0.46, 43.76], [5.09, 5.42, 42.86], [3.37, 4.43, 41.57], [6.81, 0.46, 40.27], [5.09, 5.42, 39.38], [6.81, 0.46, 38.2], [5.09, 5.42, 37.32], [3.37, 4.43, 36.01], [6.81, 0.46, 34.75], [5.06, 5.43, 33.76], [3.37, 0.46, 60.35], [8.53, 5.43, 59.48], [6.81, 4.43, 58.18], [3.37, 0.46, 56.89], [8.53, 5.43, 55.99], [3.37, 0.46, 54.87], [8.52, 5.42, 53.98], [6.81, 4.43, 52.68], [3.37, 0.46, 51.39], [8.53, 5.42, 50.49], [3.37, 0.46, 49.32], [8.52, 5.42, 48.42], [6.81, 4.43, 47.13], [3.37, 0.46, 45.83], [8.53, 5.42, 44.94], [3.37, 0.46, 43.76], [8.52, 5.42, 42.86], [6.81, 4.43, 41.57], [3.37, 0.46, 40.27], [8.53, 5.42, 39.38], [3.37, 0.46, 38.2], [8.53, 5.42, 37.32], [6.81, 4.43, 36.0], [3.36, 0.46, 34.74], [8.54, 5.43, 33.79], [5.09, 3.44, 60.35], [6.81, 2.45, 59.48], [5.09, 1.45, 58.18], [5.09, 3.44, 56.89], [6.81, 2.45, 55.99], [5.09, 3.44, 54.87], [6.81, 2.45, 53.98], [5.09, 1.45, 52.68], [5.09, 3.44, 51.39], [6.81, 2.45, 50.49], [5.09, 3.44, 49.32], [6.81, 2.45, 48.42], [5.09, 1.45, 47.13], [5.09, 3.44, 45.83], [6.81, 2.45, 44.94], [5.09, 3.44, 43.76], [6.81, 2.45, 42.86], [5.09, 1.45, 41.57], [5.09, 3.44, 40.27], [6.81, 2.45, 39.38], [5.09, 3.44, 38.2], [6.81, 2.45, 37.32], [5.09, 1.45, 36.01], [5.1, 3.43, 34.74], [6.82, 2.42, 33.77], [8.53, 3.44, 60.35], [3.37, 2.45, 59.48], [1.65, 1.45, 58.18], [8.53, 3.44, 56.89], [3.37, 2.45, 55.99], [8.53, 3.44, 54.87], [3.37, 2.45, 53.98], [1.65, 1.45, 52.68], [8.53, 3.44, 51.39], [3.37, 2.45, 50.49], [8.53, 3.44, 49.32], [3.37, 2.45, 48.42], [1.65, 1.45, 47.13], [8.53, 3.44, 45.83], [3.37, 2.45, 44.94], [8.53, 3.44, 43.76], [3.37, 2.45, 42.86], [1.65, 1.45, 41.57], [8.53, 3.44, 40.27], [3.37, 2.45, 39.38], [8.52, 3.44, 38.2], [3.37, 2.45, 37.33], [1.65, 1.46, 36.01], [8.53, 3.45, 34.73], [3.37, 2.45, 33.73]], "largest_force_eV_per_A": 0.04}, "notes_on_the_results": {"warnings": ["In r²SCAN's narrower gaps the two crystals' bands overlap, so charge that passes between them may make the offsets too small.", "The comparison with measurements had no search of the whole zone, and took every spin–orbit shift from r²SCAN, so it doesn't test how the edges of CrGeTe₃ are found here."]}, "run_times": ["structure search with the learned potential PET-MAD and D3 (140 atoms): 186 s on 16 vCPUs (AMD EPYC).", "r²SCAN+rVV10 potentials and edges of a bulk crystal in our DFT code (10 atoms): 16 s on 16 vCPUs (AMD EPYC).", "HSE06 band edges of a bulk crystal in our DFT code (10 atoms): 57 s on 16 vCPUs (Intel Xeon).", "r²SCAN+rVV10 potentials and edges of a bulk crystal in our DFT code (5 atoms): 5 s on 16 vCPUs (Intel Xeon).", "HSE06 band edges of a bulk crystal in our DFT code (5 atoms): 19 s on 16 vCPUs (AMD EPYC).", "r²SCAN+rVV10 relaxation of a slab in our DFT code (140 atoms): 5,071 s on 60 vCPUs (Intel Xeon).", "r²SCAN+rVV10 single point of a slab in our DFT code (140 atoms): 1,572 s on 60 vCPUs (Intel Xeon).", "r²SCAN+rVV10 relaxation of a slab in our DFT code (40 atoms): 64 s on 16 vCPUs (AMD EPYC).", "r²SCAN+rVV10 single point of a slab in our DFT code (40 atoms): 40 s on 16 vCPUs (AMD EPYC).", "r²SCAN+rVV10 relaxation of a slab in our DFT code (100 atoms): 1,807 s on 16 vCPUs (Intel Xeon).", "r²SCAN+rVV10 single point of a slab in our DFT code (100 atoms): 532 s on 16 vCPUs (Intel Xeon).", "HSE06 band edges of CrGeTe₃, at listed points and over the zone, in our DFT code (10 atoms): 70 s on 16 vCPUs (AMD EPYC).", "HSE06 band edges of CrGeTe₃ over the zone, without and with spin–orbit coupling, each started from r²SCAN, in our DFT code (10 atoms): 4,321 s on 16 vCPUs (Intel Xeon).", "HSE06 band edges of Li₂CeN₂, at listed points and over the zone, in our DFT code (5 atoms): 9 s on 16 vCPUs (Intel Xeon)."]}